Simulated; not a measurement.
{"formula": "Fr2Te5", "space_group": "C2/m", "property": "effective masses", "method": {"name": "r²SCAN+rVV10 without spin–orbit coupling or phonons, as the bare bands' conductivity masses, averaged over each edge's carriers at 300 K", "program": "The DFT code and BoltzTraP2 26.3.1", "known_error": "In our tests against HSE06 with spin–orbit coupling, r²SCAN's mean masses were 8% off for the electrons of 12 semiconductors and 13% off for the holes of nine, which were mostly too light."}, "notes": ["A carrier's mass is the harmonic mean over directions.", "The distance to the next band is the least at one k-point, among the states within 0.1 eV of the edge.", "Spin–orbit coupling on its heavy atoms can change the masses markedly.", "Coordinates of k are in the reciprocal axes of the conventional cell.", "The remaining notes are on the crystal's structure and ground state.", "Nearly all the compounds of Fr from which the hull is built are copies of like elements' compounds, so a missing competing phase is likelier than usual.", "Without spin–orbit coupling, a narrow gap in r²SCAN+rVV10 of a compound of Sb, Te, Hg or Tl can be too wide as well as too narrow."], "structure": {"cell": {"a": 12.401, "b": 9.539, "c": 5.803, "beta": 118.25}, "sites": [["Fr", "4i", 0.3226, 0, 0.6395], ["Te", "2a", 0, 0, 0], ["Te", "8j", 0.0898, 0.2268, 0.7602]], "relaxed_in": "r²SCAN+rVV10", "starting_structure": "a guess, made by putting other elements into another crystal's structure, with its cell estimated from like compounds, by learned potentials and a fit to DFT's volumes"}, "values": {"electron_mass_mₑ": 0.33, "electron_masses_by_direction_mₑ": {"at 17° from the normal to the bc plane": 0.12, "at 17° from c": 1.9, "along b": 4.1}, "electron_density_of_states_mass_mₑ": 1.1, "effective_density_of_conduction_states_at_300_K_per_cm3": 2.9e+19, "conduction_bottom_at": "zone-boundary point k = (1, 0, −0.5)", "distance_to_the_next_conduction_band_eV": 0.74, "hole_mass_mₑ": 0.48, "hole_masses_by_direction_mₑ": {"along b": 0.29, "at 10° from the normal to the ab plane": 0.51, "at 10° from a": 1.1}, "hole_density_of_states_mass_mₑ": 0.54, "effective_density_of_valence_states_at_300_K_per_cm3": 1e+19, "valence_top_at": "Γ", "distance_to_the_next_valence_band_eV": 0.61}, "ground_state": {"method": "r²SCAN+rVV10", "program": "dft", "energy_above_hull_meV_per_atom": 0, "magnetic_order": "none"}, "run_times": {"this_property": ["r²SCAN+rVV10 single point with band energies, 6 runs (7 atoms, 90 k-points): from 8 s (bands at 56 k-points) to 29 s (bands at 243 k-points) on 16 vCPUs (AMD EPYC), summing to 1.9 min.", "BoltzTraP2, band interpolation and Boltzmann transport (7 atoms, 4 bands, 820 irreducible k-points): 23 s on 4 vCPUs (Intel Xeon).", "Together these used 33 vCPU-minutes."]}}